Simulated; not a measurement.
{"material": "P6₃/mcm Zr₅Al₃C(10-10) on P4₂/mnm TiO₂(100)", "family": "metals on semiconductors and insulators", "design": {"substrate": "TiO2", "film": "Zr5Al3C", "fit": 1}, "method": "One abrupt interface between two stoichiometric slabs in vacuum, at 0 K, with the film strained to the substrate. Indices are on the axes of each space group's standard setting. Each crystal was relaxed beforehand in r²SCAN+rVV10 in VASP. The learned potential PET-MAD ranked its faces and endings, and with D3 chose the arrangement, and but for magnetic metals and some other magnets set the film's thinning and inner displacements and each slab's far face, which DFT holds as they are. r²SCAN+rVV10 in our DFT code (PAW, 480 eV, dipole correction) relaxed up to 6 Å on each side of the interface, and the same atoms of each slab alone, for up to three pairs of endings. The values are those of the pair with the highest work of separation less the cost of its two cuts, which is the potential's less what the bare slabs gain in DFT. Band edges are those of the unstrained bulk crystals in HSE06, plus any spin–orbit shift from r²SCAN in VASP, lined up by the atoms' potentials in each slab's middle, and followed to the interface along any field there.", "check_against_measurements": {"summary": "The barriers were compared with published measurements on 249 pairs, whatever face was measured and with a pair's two barriers related by its measured gap, and were 0.45 eV off for electrons and 0.53 for holes (root mean square), with the largest misses on wide gaps. Their differences between two substrates under one metal beat predicting none, though for electrons only narrowly without the gaps of over 5 eV, but those between two metals on one substrate didn't: they were 0.44 eV off against 0.38, though 70% of those measured at 0.2 eV or more had the right sign. The works were compared with those of 62 pairs, mostly from liquid drops on ceramics or glass and then raised by 28% (the median by which the solid metals' calculated surface energies exceed their liquids' measured surface tensions), and were 0.76 J/m² too high on average, most of all on nitrides, SiC and diamond, and their differences were worse than predicting none (1.04 against 0.54 J/m²). The dipole is unchecked. Where two metals' barriers were calculated to differ by 0.65 eV or more, the measured difference was typically a third of that, so a ranking of metals is the calculation's, and may not hold in real contacts. The 25 electron barriers that were calculated at 0.6 eV or less, with 1.5 eV or more for holes, were 0.5 eV too low on average. About a fifth of the library was added after this comparison: most of its magnets, ordered alloys and semimetals, every crystal of over 24 atoms, and those with Pr, Nd or a noble gas. Eleven electron barriers with those metals, seven of them Cr's, were then 0.77 eV off, or 0.43 without Cr on BN, which was 2.2 eV too low. Three more were stopped unfinished.", "properties": {"electron barrier": {"bar": "missed, with an error in a change of substrate of 0.63 eV, against a bar of 0.40 and 1.31 for predicting no change", "least_change_taken_as_resolved": "0.65 eV"}, "hole barrier": {"bar": "missed, with an error in a change of substrate of 0.80 eV, against a bar of 0.40 and 1.71 for predicting no change", "least_change_taken_as_resolved": "0.8 eV"}}, "failed": {"a barrier's change between two metals on one substrate": "an error of 0.44 eV, against a bar of 0.40 and 0.38 for predicting no change", "work of separation": "an error in a change of 1.04 J/m², against a bar of 0.45 and 0.54 for predicting no change"}}, "known_limit": "Against measurements of liquid metals on crystals with a gap, this method's works of separation did worse than predicting no change. They are those of ideal, clean faces, and can be many times the measured ones, above all on diamond, SiC and nitrides.", "warnings": ["Nothing tests how far the two crystals would react in time, or whether this interface could be grown. Other faces, endings or oxygen contents can give very different values."], "caution": "Some of these results are doubtful; see the notes after them.", "substrate": {"formula": "TiO2", "space_group": "P4_2/mnm", "lattice_lengths_A": [4.587, 4.587, 2.957], "face": "(100)", "cells_in_the_ending": 1, "outer_planes_before_relaxing": "O, Ti at 0.9 Å, O at 1.8 Å, O at 2.3 Å", "on_the_relaxed_bare_face": "each element's outermost atom lies at a depth of 0.0 Å for O and 1.0 Å for Ti", "hse06_gap_eV": 3.37, "r2scan_rvv10_gap_without_spin_orbit_coupling_eV": 2.21, "spin_orbit_coupling_included": false, "bare_ionisation_energy_eV": 8.38, "bare_electron_affinity_eV": 5.0}, "film": {"formula": "Zr5Al3C", "space_group": "P6_3/mcm", "lattice_lengths_A": [8.297, 8.297, 5.617], "face": "(10-10)", "cells_in_the_ending": 1, "outer_planes_before_relaxing": "Al₂, Zr₂ at 0.5 Å, Zr₂ at 1.3 Å, Zr₂Al₂C₂ at 2.9 Å", "on_the_relaxed_bare_face": "each element's outermost atom lies at a depth of 0.0 Å for Al, 0.3 Å for Zr and 2.9 Å for C", "note": "The lattice lengths are the unstrained crystal's, and the bare levels the strained film's.", "bare_work_function_eV": 4.63}, "fit": "2 cells of Zr₅Al₃C(10-10) on 7 of TiO₂(100), with [0001] along [01-1], in 95.0 Å² and 240 atoms; the film is strained by +5.0% and −2.9% in the plane and −0.4% along its normal", "values": {"electron_barrier_eV": 0.47, "hole_barrier_eV": 2.91, "work_of_separation_J_per_m2": 2.12, "shortest_distance_across_A": 1.82, "interface_dipole_eV": -0.84}, "standard_errors": {"electron_barrier_eV": 0.2, "hole_barrier_eV": 0.2, "interface_dipole_eV": 0.2}, "definitions": {"electron_barrier_eV": "The substrate's conduction edge less the Fermi level.", "hole_barrier_eV": "The Fermi level less the substrate's valence edge.", "work_of_separation_J_per_m2": "The energy to part the interface into two relaxed slabs, with the film still strained.", "shortest_distance_across_A": "The shortest distance between an atom of the substrate and one of the film.", "interface_dipole_eV": "How far joining raises the film's levels against the substrate's, from where a common vacuum level puts them.", "standard_errors": "Rough allowances for tied endings, a field in a slab, charge in r²SCAN's bands or a semimetal's gap on the k-mesh. They aren't statistical, and leave out the method's own error."}, "search": ["the learned potential PET-MAD, with D3's dispersion, relaxed 32 placings, and has a work of separation of 2.50 J/m² for this one", "TiO₂ ends, before relaxing and in one cell of its face, in O, Ti at 0.9 Å, O at 1.8 Å, O at 2.3 Å", "Zr₅Al₃C ends, before relaxing and in one cell of its face, in Al₂, Zr₂ at 0.5 Å, Zr₂ at 1.3 Å, Zr₂Al₂C₂ at 2.9 Å"], "other_endings": [], "bonding": "shortest distance across 1.82 Å (Al–O, the film's atom first); contacts within 1.17 times their covalent radii and 0.7 Å of both atoms' shortest: Al–O 6.3 per nm² at 1.82–1.97 Å, Zr–O 13.7 per nm² at 2.10–2.51 Å, Zr–Ti 1.1 per nm² at 3.06 Å", "structure": {"cell_A": [[2.957, 4.587, 0.0], [-14.787, 9.175, 0.0], [0.0, 0.0, 44.8]], "symbols": "O Ti O O Ti O O Ti O O Ti O O Ti O O Ti O O Ti O O Ti O O Ti O O Ti O O Ti O O Ti O O Ti O O Ti O O Ti O O Ti O O Ti O O Ti O O Ti O O Ti O O Ti O O Ti O O Ti O O Ti O O Ti O O Ti O O Ti O O Ti O O Ti O O Ti O O Ti O O Ti O O Ti O O Ti O O Ti O O Ti O O Ti O O Ti O O Ti O O Ti O O Ti O O Ti O O Ti O O Ti O O Ti O O Ti O O Ti O O Ti O O Ti O O Ti O O Ti O O Ti O O Ti O O Ti O O Ti O O Ti O Al Al Zr Zr Zr Zr Zr Zr Al Al C C Zr Zr Zr Zr Al Al Al Al Zr Zr Zr Zr Zr Zr Al Al C C Zr Zr Zr Zr Al Al Al Al Zr Zr Zr Zr Zr Zr Al Al C C Zr Zr Zr Zr Al Al Al Al Zr Zr Zr Zr Zr Zr Al Al C C Zr Zr Zr Zr Al Al", "substrate_atoms": 168, "positions_from_the_learned_potential_A": [[-11.83, 10.89, 6.65], [-10.35, 11.39, 7.62], [-11.83, 12.59, 8.4], [-10.35, 10.18, 8.99], [-11.84, 9.14, 9.86], [-13.31, 8.33, 10.76], [-11.83, 10.62, 11.27], [-10.35, 11.47, 12.18], [-11.83, 12.37, 13.07], [-10.35, 10.07, 13.57], [-11.83, 9.18, 14.47], [-13.31, 8.28, 15.37], [-11.83, 10.57, 15.87], [-10.35, 11.47, 16.76], [-11.83, 12.37, 17.66], [-10.35, 10.07, 18.16], [-11.83, 9.18, 19.06], [-10.35, 12.82, 19.98], [-11.8, 10.45, 20.61], [-10.33, 11.49, 21.32], [-11.87, 12.37, 22.25], [-10.33, 10.34, 23.12], [-11.97, 9.32, 23.33], [-10.3, 12.77, 24.41], [-8.87, 10.89, 6.65], [-10.35, 6.8, 7.62], [-11.83, 8.0, 8.4], [-7.39, 10.18, 8.99], [-8.88, 9.14, 9.86], [-10.35, 8.33, 10.76], [-8.87, 10.62, 11.27], [-10.35, 6.88, 12.18], [-11.83, 7.78, 13.07], [-7.39, 10.07, 13.57], [-8.87, 9.18, 14.47], [-10.35, 8.28, 15.37], [-8.87, 10.57, 15.87], [-10.35, 6.88, 16.76], [-11.83, 7.78, 17.66], [-7.39, 10.07, 18.16], [-8.87, 9.18, 19.06], [-10.34, 8.2, 19.95], [-8.86, 10.45, 20.62], [-10.33, 6.92, 21.31], [-11.78, 7.84, 22.21], [-7.38, 10.48, 23.3], [-8.82, 9.16, 23.6], [-10.37, 8.5, 24.81], [-5.92, 6.3, 6.65], [-4.44, 6.8, 7.62], [-5.91, 8.0, 8.4], [-4.44, 5.59, 8.99], [-5.92, 4.55, 9.86], [-4.44, 8.33, 10.76], [-5.91, 6.04, 11.27], [-4.44, 6.88, 12.18], [-5.91, 7.78, 13.07], [-4.44, 5.49, 13.57], [-5.91, 4.59, 14.47], [-4.44, 8.28, 15.37], [-5.91, 5.98, 15.87], [-4.44, 6.88, 16.76], [-5.91, 7.78, 17.66], [-4.44, 5.49, 18.16], [-5.91, 4.59, 19.06], [-4.46, 8.22, 19.94], [-5.92, 5.86, 20.72], [-4.4, 6.94, 21.32], [-5.88, 7.94, 22.3], [-4.26, 5.84, 23.23], [-5.76, 4.72, 23.38], [-4.35, 8.64, 24.83], [-8.87, 6.3, 6.65], [-7.4, 6.8, 7.62], [-8.87, 8.0, 8.4], [-7.39, 5.59, 8.99], [-5.92, 9.14, 9.86], [-7.39, 8.33, 10.76], [-8.87, 6.04, 11.27], [-7.39, 6.88, 12.18], [-8.87, 7.78, 13.07], [-7.39, 5.49, 13.57], [-5.91, 9.18, 14.47], [-7.39, 8.28, 15.37], [-8.87, 5.98, 15.87], [-7.39, 6.88, 16.76], [-8.87, 7.78, 17.66], [-7.39, 5.49, 18.16], [-5.91, 9.18, 19.06], [-7.38, 8.22, 19.98], [-8.83, 5.88, 20.67], [-7.37, 6.95, 21.35], [-8.88, 7.88, 22.26], [-7.33, 5.95, 23.25], [-5.85, 9.25, 23.6], [-7.29, 8.42, 24.83], [-2.96, 6.3, 6.65], [-1.48, 6.8, 7.62], [-2.95, 8.0, 8.4], [-1.48, 5.59, 8.99], [-2.97, 4.55, 9.86], [-4.44, 3.74, 10.76], [-2.96, 6.04, 11.27], [-1.48, 6.88, 12.18], [-2.96, 7.78, 13.07], [-1.48, 5.49, 13.57], [-2.96, 4.59, 14.47], [-4.44, 3.69, 15.37], [-2.96, 5.98, 15.87], [-1.48, 6.88, 16.76], [-2.96, 7.78, 17.66], [-1.48, 5.49, 18.16], [-2.96, 4.59, 19.06], [-4.45, 3.64, 19.93], [-3.01, 5.91, 20.56], [-1.48, 6.87, 21.29], [-2.97, 7.9, 22.14], [-1.5, 5.56, 22.88], [-2.87, 4.42, 23.71], [-4.6, 3.38, 24.38], [-0.0, 1.71, 6.65], [-13.31, 11.39, 7.62], [0.0, 3.41, 8.4], [-13.31, 10.18, 8.99], [-11.84, 13.73, 9.86], [1.48, 3.74, 10.76], [0.0, 1.45, 11.27], [1.48, 2.29, 12.18], [-0.0, 3.19, 13.07], [-13.31, 10.07, 13.57], [0.0, 0.0, 14.47], [1.48, 3.69, 15.37], [-0.0, 1.4, 15.87], [1.48, 2.29, 16.76], [-0.0, 3.19, 17.66], [-13.31, 10.07, 18.16], [0.0, 0.0, 19.06], [1.49, 3.66, 19.94], [-0.03, 1.35, 20.48], [1.43, 2.3, 21.22], [0.01, 3.22, 22.2], [-13.47, 10.24, 22.82], [2.87, 4.52, 23.51], [1.46, 3.77, 24.68], [-0.0, 6.3, 6.65], [-1.48, 2.21, 7.62], [-2.95, 3.41, 8.4], [-1.48, 1.0, 8.99], [-0.01, 4.55, 9.86], [-1.48, 3.74, 10.76], [0.0, 6.04, 11.27], [-1.48, 2.29, 12.18], [-2.96, 3.19, 13.07], [1.48, 5.49, 13.57], [-0.0, 4.59, 14.47], [-1.48, 3.69, 15.37], [-0.0, 5.98, 15.87], [-1.48, 2.29, 16.76], [-2.96, 3.19, 17.66], [1.48, 5.49, 18.16], [-0.0, 4.59, 19.06], [-1.49, 3.68, 19.97], [-0.0, 5.93, 20.51], [-1.52, 2.33, 21.32], [-3.02, 3.22, 22.21], [-1.5, 1.0, 22.87], [-0.05, 4.55, 23.54], [-1.43, 3.52, 24.51], [-10.38, 9.07, 38.15], [-11.87, 13.29, 38.15], [-7.43, 8.9, 37.78], [-8.91, 6.59, 37.52], [-9.59, 11.82, 36.89], [-12.66, 10.55, 36.89], [-10.24, 8.99, 35.32], [-12.02, 13.39, 35.33], [0.06, 2.79, 35.33], [-7.54, 10.41, 35.33], [-11.13, 11.19, 35.3], [-12.61, 8.89, 35.3], [-12.66, 10.55, 33.7], [-9.6, 11.82, 33.7], [-0.04, 4.31, 32.88], [-1.52, 2.01, 33.01], [-11.87, 13.31, 32.46], [-10.39, 9.06, 32.46], [0.7, 2.18, 31.05], [-8.17, 11.02, 31.05], [-11.13, 11.19, 30.62], [-12.61, 8.9, 30.49], [1.48, 4.94, 29.8], [-8.92, 8.24, 29.83], [0.75, 2.13, 28.22], [-8.24, 11.07, 28.13], [-10.85, 9.7, 28.25], [-11.28, 12.58, 28.1], [-0.08, 4.37, 28.2], [-1.56, 2.07, 28.2], [-8.88, 8.24, 26.63], [1.4, 5.0, 26.63], [-10.49, 10.87, 25.34], [-12.48, 8.93, 26.21], [-10.6, 6.62, 25.09], [1.21, 2.16, 25.46], [-2.99, 4.49, 38.15], [-4.48, 8.7, 38.15], [-0.04, 4.32, 37.78], [-1.52, 2.01, 37.52], [-2.2, 7.23, 36.89], [-5.26, 5.97, 36.89], [-2.85, 4.4, 35.32], [-4.62, 8.8, 35.33], [-7.33, 7.37, 35.33], [-0.14, 5.83, 35.33], [-3.74, 6.6, 35.3], [-5.22, 4.3, 35.3], [-5.27, 5.97, 33.7], [-2.2, 7.23, 33.7], [-7.43, 8.89, 32.88], [-8.91, 6.6, 33.01], [-4.47, 8.72, 32.46], [-3.0, 4.47, 32.46], [-6.69, 6.77, 31.05], [-0.78, 6.43, 31.05], [-3.73, 6.6, 30.62], [-5.21, 4.31, 30.49], [-5.89, 9.5, 29.83], [-1.59, 3.71, 29.81], [-6.55, 6.63, 28.18], [-0.96, 6.58, 28.22], [-3.65, 5.17, 28.18], [-3.92, 8.02, 28.26], [-7.38, 8.86, 28.21], [-8.87, 6.57, 28.23], [-1.63, 3.76, 26.61], [-5.82, 9.44, 26.64], [-4.05, 6.62, 25.52], [-5.36, 4.3, 26.17], [-1.1, 6.49, 25.37], [-7.04, 6.58, 25.07]], "relaxed_positions_A": [[-11.83, 10.89, 6.65], [-10.35, 11.39, 7.62], [-11.83, 12.59, 8.4], [-10.35, 10.18, 8.99], [-11.84, 9.14, 9.86], [-13.31, 8.33, 10.76], [-11.83, 10.62, 11.27], [-10.35, 11.47, 12.18], [-11.83, 12.37, 13.07], [-10.35, 10.07, 13.57], [-11.83, 9.18, 14.47], [-13.31, 8.28, 15.37], [-11.83, 10.57, 15.87], [-10.35, 11.47, 16.76], [-11.83, 12.37, 17.66], [-10.35, 10.07, 18.16], [-11.83, 9.18, 19.06], [-10.35, 12.8, 19.98], [-11.8, 10.46, 20.55], [-10.31, 11.46, 21.3], [-11.87, 12.37, 22.23], [-10.37, 10.32, 23.09], [-11.97, 9.29, 23.38], [-10.34, 12.81, 24.49], [-8.87, 10.89, 6.65], [-10.35, 6.8, 7.62], [-11.83, 8.0, 8.4], [-7.39, 10.18, 8.99], [-8.88, 9.14, 9.86], [-10.35, 8.33, 10.76], [-8.87, 10.62, 11.27], [-10.35, 6.88, 12.18], [-11.83, 7.78, 13.07], [-7.39, 10.07, 13.57], [-8.87, 9.18, 14.47], [-10.35, 8.28, 15.37], [-8.87, 10.57, 15.87], [-10.35, 6.88, 16.76], [-11.83, 7.78, 17.66], [-7.39, 10.07, 18.16], [-8.87, 9.18, 19.06], [-10.34, 8.19, 19.95], [-8.84, 10.43, 20.62], [-10.32, 6.94, 21.32], [-11.8, 7.83, 22.24], [-7.36, 10.48, 23.32], [-8.81, 9.21, 23.62], [-10.36, 8.49, 24.81], [-5.92, 6.3, 6.65], [-4.44, 6.8, 7.62], [-5.91, 8.0, 8.4], [-4.44, 5.59, 8.99], [-5.92, 4.55, 9.86], [-4.44, 8.33, 10.76], [-5.91, 6.04, 11.27], [-4.44, 6.88, 12.18], [-5.91, 7.78, 13.07], [-4.44, 5.49, 13.57], [-5.91, 4.59, 14.47], [-4.44, 8.28, 15.37], [-5.91, 5.98, 15.87], [-4.44, 6.88, 16.76], [-5.91, 7.78, 17.66], [-4.44, 5.49, 18.16], [-5.91, 4.59, 19.06], [-4.46, 8.21, 19.95], [-5.91, 5.84, 20.74], [-4.4, 6.95, 21.32], [-5.87, 7.95, 22.32], [-4.26, 5.87, 23.28], [-5.75, 4.74, 23.37], [-4.38, 8.6, 24.83], [-8.87, 6.3, 6.65], [-7.4, 6.8, 7.62], [-8.87, 8.0, 8.4], [-7.39, 5.59, 8.99], [-5.92, 9.14, 9.86], [-7.39, 8.33, 10.76], [-8.87, 6.04, 11.27], [-7.39, 6.88, 12.18], [-8.87, 7.78, 13.07], [-7.39, 5.49, 13.57], [-5.91, 9.18, 14.47], [-7.39, 8.28, 15.37], [-8.87, 5.98, 15.87], [-7.39, 6.88, 16.76], [-8.87, 7.78, 17.66], [-7.39, 5.49, 18.16], [-5.91, 9.18, 19.06], [-7.37, 8.21, 19.98], [-8.84, 5.87, 20.64], [-7.4, 6.96, 21.36], [-8.89, 7.9, 22.28], [-7.33, 5.93, 23.27], [-5.85, 9.2, 23.65], [-7.32, 8.38, 24.86], [-2.96, 6.3, 6.65], [-1.48, 6.8, 7.62], [-2.95, 8.0, 8.4], [-1.48, 5.59, 8.99], [-2.97, 4.55, 9.86], [-4.44, 3.74, 10.76], [-2.96, 6.04, 11.27], [-1.48, 6.88, 12.18], [-2.96, 7.78, 13.07], [-1.48, 5.49, 13.57], [-2.96, 4.59, 14.47], [-4.44, 3.69, 15.37], [-2.96, 5.98, 15.87], [-1.48, 6.88, 16.76], [-2.96, 7.78, 17.66], [-1.48, 5.49, 18.16], [-2.96, 4.59, 19.06], [-4.45, 3.63, 19.93], [-3.0, 5.91, 20.56], [-1.47, 6.88, 21.29], [-2.95, 7.89, 22.18], [-1.48, 5.57, 22.86], [-2.84, 4.47, 23.7], [-4.55, 3.47, 24.39], [-0.0, 1.71, 6.65], [-13.31, 11.39, 7.62], [0.0, 3.41, 8.4], [-13.31, 10.18, 8.99], [-11.84, 13.73, 9.86], [1.48, 3.74, 10.76], [0.0, 1.45, 11.27], [1.48, 2.29, 12.18], [0.0, 3.19, 13.07], [-13.31, 10.07, 13.57], [0.0, 0.0, 14.47], [1.48, 3.69, 15.37], [0.0, 1.4, 15.87], [1.48, 2.29, 16.76], [0.0, 3.19, 17.66], [-13.31, 10.07, 18.16], [0.0, 0.0, 19.06], [1.49, 3.64, 19.93], [-0.03, 1.35, 20.47], [1.42, 2.29, 21.23], [0.03, 3.23, 22.23], [-13.45, 10.21, 22.79], [2.91, 4.46, 23.5], [1.48, 3.83, 24.71], [-0.0, 6.3, 6.65], [-1.48, 2.21, 7.62], [-2.95, 3.41, 8.4], [-1.48, 1.0, 8.99], [-0.01, 4.55, 9.86], [-1.48, 3.74, 10.76], [0.0, 6.04, 11.27], [-1.48, 2.29, 12.18], [-2.96, 3.19, 13.07], [1.48, 5.49, 13.57], [0.0, 4.59, 14.47], [-1.48, 3.69, 15.37], [0.0, 5.98, 15.87], [-1.48, 2.29, 16.76], [-2.96, 3.19, 17.66], [1.48, 5.49, 18.16], [0.0, 4.59, 19.06], [-1.48, 3.67, 19.96], [0.01, 5.93, 20.5], [-1.51, 2.33, 21.35], [-2.99, 3.24, 22.21], [-1.47, 1.02, 22.88], [-0.0, 4.59, 23.55], [-1.42, 3.57, 24.55], [-10.43, 9.06, 38.2], [-11.92, 13.28, 38.2], [-7.48, 8.89, 37.83], [-8.96, 6.58, 37.58], [-9.64, 11.81, 36.94], [-12.7, 10.54, 36.94], [-10.29, 8.97, 35.37], [-12.06, 13.38, 35.38], [0.02, 2.77, 35.38], [-7.58, 10.4, 35.38], [-11.18, 11.17, 35.35], [-12.66, 8.88, 35.35], [-12.71, 10.54, 33.75], [-9.65, 11.8, 33.75], [-0.09, 4.29, 32.93], [-1.56, 2.0, 33.06], [-11.92, 13.3, 32.51], [-10.44, 9.05, 32.51], [0.65, 2.17, 31.1], [-8.22, 11.0, 31.1], [-11.18, 11.17, 30.67], [-12.65, 8.88, 30.54], [1.42, 4.94, 29.85], [-8.94, 8.2, 29.89], [0.63, 2.16, 28.26], [-8.26, 11.04, 28.15], [-10.83, 9.71, 28.3], [-11.4, 12.48, 28.06], [-0.18, 4.39, 28.23], [-1.64, 2.06, 28.25], [-8.89, 8.2, 26.7], [1.3, 5.0, 26.68], [-10.46, 10.81, 25.39], [-12.48, 8.93, 26.29], [-10.61, 6.64, 25.1], [1.33, 2.25, 25.6], [-3.04, 4.47, 38.2], [-4.52, 8.69, 38.2], [-0.08, 4.3, 37.83], [-1.57, 1.99, 37.58], [-2.25, 7.22, 36.94], [-5.31, 5.95, 36.94], [-2.9, 4.38, 35.37], [-4.67, 8.79, 35.38], [-7.38, 7.36, 35.38], [-0.19, 5.81, 35.38], [-3.78, 6.59, 35.35], [-5.27, 4.29, 35.35], [-5.31, 5.95, 33.75], [-2.25, 7.22, 33.75], [-7.48, 8.88, 32.93], [-8.96, 6.59, 33.06], [-4.52, 8.71, 32.51], [-3.05, 4.46, 32.51], [-6.74, 6.76, 31.1], [-0.83, 6.42, 31.1], [-3.78, 6.59, 30.67], [-5.26, 4.29, 30.54], [-5.94, 9.49, 29.88], [-1.65, 3.71, 29.88], [-6.58, 6.6, 28.22], [-1.01, 6.58, 28.27], [-3.69, 5.18, 28.21], [-3.97, 8.0, 28.3], [-7.41, 8.83, 28.23], [-8.91, 6.55, 28.27], [-1.71, 3.74, 26.64], [-5.85, 9.41, 26.7], [-4.05, 6.59, 25.58], [-5.42, 4.29, 26.19], [-1.12, 6.52, 25.4], [-7.06, 6.56, 25.12]], "largest_force_eV_per_A": 0.078}, "notes_on_the_results": {"warnings": ["The Fermi level has reached r²SCAN's own conduction band, whose carriers hold it back, so the barriers are less sure. The edges are read just behind the relaxed atoms."]}, "run_times": ["structure search with the learned potential PET-MAD and D3 (240 atoms): 362 s on 16 vCPUs (Intel Xeon).", "r²SCAN+rVV10 potentials and edges of a bulk crystal in our DFT code (6 atoms): 4 s on 16 vCPUs (AMD EPYC).", "HSE06 band edges of a bulk crystal in our DFT code (6 atoms): 6 s on 16 vCPUs (AMD EPYC).", "r²SCAN+rVV10 relaxation of a slab in our DFT code, 3 runs (72 to 240 atoms): 178 to 1,441 s each on 16 vCPUs (Intel Xeon).", "r²SCAN+rVV10 single point of a slab in our DFT code (240 atoms): 227 s on 60 vCPUs (AMD EPYC).", "r²SCAN+rVV10 single point of a slab in our DFT code, 2 runs (72 to 168 atoms): 65 to 321 s each on 16 vCPUs (Intel Xeon)."]}